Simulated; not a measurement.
{"property": "segregation of a dopant, solute or vacancy to a planar fault", "host": "AlN", "host_structure": "wurtzite", "fault": "inversion domain boundary of the type IDB* on (1 0 -1 0)", "guest": "interstitial Li, at a charge of +1", "series": ["Interstitials at the inversion domain boundary of the type IDB* on (1 0 -1 0) in wurtzite AlN"], "definition": "A segregation energy is that of the cell with the guest at a site, less that with it at the reference, 5.4 Å from the fault's middle. A negative one means that the fault binds the guest. The two elements change places across the boundary, and one side is shifted by c/2, so that as built no like atoms bond. The cell has a uniform background of opposite charge, and no free carriers. The record is for this charge alone, which needn't be the stable one.", "method": "r²SCAN, with plane waves and PAW, in a fixed periodic cell of 336 sites, in which the faults lie 19 Å apart and the guest 9.3 Å from its images. The learned potential PET-MAD, which knows no charge, relaxed 40 starts, in the empty spheres and bonds near the fault and far from it. r²SCAN relaxed every atom from 20 starts, among them the potential's lowest forms, shaken and without symmetry. The plane waves faded out smoothly about a cutoff of 510 eV, with Gaussian smearing of 0.01 eV, and energies are taken to zero width. The k-mesh was 2×2×1, shifted off Γ. The DFT code's search for lower electronic states ran on each final structure, and included magnetic ones. HSE06 and PBEsol repeated the main sites as single points on r²SCAN's structures, at 480 and 480 eV. The structures were scaled by 1.002 for PBEsol, which brings the pure host to that functional's own volume. There is no spin–orbit coupling, and no vibration or temperature. Neighbours are listed out to 2.30 Å, or to 1.22 times the nearest one's distance if that is more.", "known_errors": "No segregation energy has been checked against a measurement. Wider or longer cells moved ten guests' energies by 0.003 eV (3%) on average, and at most by 0.019. A search with about three times the starts, and harder shakes, changed one of 32 cases drawn at random by over 0.01 eV: an interstitial H, by 0.08. None of those guests had a lone pair.", "segregation_energy_on_the_lowest_site_found_in_the_fault's_own_layers_eV": {"r2SCAN": -0.467, "HSE06": -0.455, "PBEsol": -0.457}, "agreement": "The methods agree on the sign. They span 0.012, or 3% of their mean size.", "sites": [{"height_ang": 0.0, "segregation_energy_eV": {"r2SCAN": -0.467, "HSE06": -0.455, "PBEsol": -0.457}, "r2SCAN": {"neighbours_ang": "2 N at 2.031, 2 Al at 2.187, 4 N at 2.287", "bader_charge_e": 0.85, "gap_on_a_mesh_that_misses_the_band_edges_eV": 4.88}}, {"height_ang": 0.0, "segregation_energy_eV": {"r2SCAN": 0.422}, "r2SCAN": {"neighbours_ang": "4 N at 2.042, 4 Al at 2.165, 2 N at 2.290, 2 Al at 2.465", "bader_charge_e": 0.84, "gap_on_a_mesh_that_misses_the_band_edges_eV": 4.81}}, {"height_ang": -2.7, "segregation_energy_eV": {"r2SCAN": -0.017}, "r2SCAN": {"neighbours_ang": "1 N at 1.895, 2 N at 1.918, 2 Al at 2.238, 1 Al at 2.253", "bader_charge_e": 0.84, "gap_on_a_mesh_that_misses_the_band_edges_eV": 4.86}}, {"height_ang": 2.73, "segregation_energy_eV": {"r2SCAN": 0.044}, "r2SCAN": {"neighbours_ang": "1 N at 1.920, 2 N at 1.935, 1 Al at 2.216, 2 Al at 2.225", "bader_charge_e": 0.84, "gap_on_a_mesh_that_misses_the_band_edges_eV": 4.86}}, {"height_ang": 5.4, "role": "the reference", "stands_at_eV": 0.0, "r2SCAN": {"neighbours_ang": "3 N at 1.923, 3 Al at 2.235", "bader_charge_e": 0.84, "gap_on_a_mesh_that_misses_the_band_edges_eV": 4.96}}, {"height_ang": 5.4, "segregation_energy_eV": {"r2SCAN": 0.007}, "r2SCAN": {"neighbours_ang": "3 N at 1.919, 3 Al at 2.237", "bader_charge_e": 0.84, "gap_on_a_mesh_that_misses_the_band_edges_eV": 4.95}}, {"height_ang": -8.09, "segregation_energy_eV": {"r2SCAN": 0.001}, "r2SCAN": {"neighbours_ang": "3 N at 1.922, 3 Al at 2.237", "bader_charge_e": 0.84, "gap_on_a_mesh_that_misses_the_band_edges_eV": 5.02}}], "clean_fault_r2SCAN": {"energy_mJ_per_m2": 245, "expansion_along_the_normal_ang": 0.029, "volume_for_each_site_ang3": 10.42}, "perfect_crystal_r2SCAN": {"space_group": "P6_3mc (186)", "unstrained_cell_to_which_the_indices_refer": {"a_ang": 3.107, "b_ang": 3.107, "c_ang": 4.979, "alpha": 90.0, "beta": 90.0, "gamma": 120.0}, "bulk_modulus_at_fixed_shape_and_sites_GPa": 211, "unstrained_gap_eV": 4.91}, "structures_r2SCAN": {"about": "The atoms are those nearest the guest, in Å from it, with z along the fault's normal.", "cell_ang": [[9.321, 0.0, 0.0], [0.0, 9.958, 0.0], [0.0, 0.0, 37.73]], "at_a_height_of_0.0_ang": ["Li 0.000 0.000 0.000", "N 0.001 -0.955 -1.793", "N 0.001 0.954 1.793", "Al 0.001 -0.982 1.954", "Al 0.001 0.982 -1.954", "N -1.512 -1.451 0.915", "N -1.512 1.451 -0.915", "N 1.513 1.451 -0.915", "N 1.513 -1.451 0.915", "Al -1.584 -1.632 -0.988", "Al -1.584 1.631 0.988", "Al 1.586 1.631 0.988", "Al 1.586 -1.632 -0.988"], "at_the_reference": ["Li 0.000 0.000 0.000", "N 0.000 0.776 1.756", "N -1.524 0.774 -0.883", "N 1.524 0.774 -0.883", "Al -1.636 -1.184 -0.959", "Al 1.636 -1.184 -0.959", "Al 0.000 -1.180 1.899", "Al -1.608 1.447 0.930", "Al 1.608 1.446 0.930", "Al 0.000 1.444 -1.867", "N 1.535 -1.668 0.880", "N -1.535 -1.668 0.880", "N 0.000 -1.673 -1.780"]}, "run_times": ["r²SCAN relaxation of the perfect crystal, in the DFT code (4 atoms): 10 s on 8 vCPUs (AMD EPYC).", "a search of a boundary's structures on the learned potential PET-MAD (56 atoms): 50 s on 16 vCPUs (AMD EPYC).", "r²SCAN relaxation of a fault, with single points of it and of the perfect crystal, in the DFT code (56 atoms): 285 s on 16 vCPUs (AMD EPYC).", "a search of a guest's sites and forms on the learned potential PET-MAD (336 atoms): 548 s on 16 vCPUs (AMD EPYC).", "r²SCAN runs of the wide cell without a guest, in the DFT code, 2 runs (336 atoms): 20 to 100 s each on 16 vCPUs (AMD EPYC, Intel Xeon).", "r²SCAN relaxation and single point of a guest at one site, in the DFT code, 20 runs (337 atoms): 269 to 1,114 s each on 16 vCPUs (AMD EPYC, Intel Xeon).", "HSE06 single points on r²SCAN's structures, in the DFT code (337 atoms): 2,229 s on 32 vCPUs (Intel Xeon).", "PBEsol search for the perfect crystal's volume, in the DFT code (4 atoms): 4 s on 8 vCPUs (AMD EPYC).", "PBEsol single points on r²SCAN's structures, in the DFT code, 2 runs (337 atoms): 357 to 535 s each on 16 vCPUs (Intel Xeon)."]}